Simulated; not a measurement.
{"formula": "Mg2NbBO6", "space_group": "Pnma", "property": "Bader charges", "method": {"name": "r²SCAN, with Bader's analysis of the density", "program": "our DFT code", "known_error": "In our tests on over 100 crystals, our DFT code's and VASP's mean charges of an element differed by 0.01 e in the median, and by about 0.3 e at most, in perchlorates, where our DFT code's match a calculation with all the electrons."}, "notes": ["Sites are numbered by element in the order of the structure's list, and are given only where an element's atoms differ by 0.05 e or more.", "A Bader charge is not an oxidation state: in a salt it's usually smaller, and in an alloy it also counts how the atoms share the space.", "Our own script averages the atoms' charges, and gives any maximum of the density on a bond between two like atoms of a non-metal or metalloid to those atoms.", "The remaining notes are on the crystal's structure and ground state.", "In a wide-gap oxide of Ti, V, Nb, Ta, Mo or W, the gap in r²SCAN is typically 0 to 15% below the measured edge of absorption, by our tests."], "structure": {"cell": {"a": 10.1, "b": 8.736, "c": 4.496}, "sites": [["Mg", "8d", 0.1361, 0.0675, 0.0253], ["Nb", "4c", 0.419, 0.25, 0.0256], ["B", "4c", 0.2248, 0.25, 0.5954], ["O", "4c", 0.0821, 0.25, 0.7193], ["O", "4c", 0.2251, 0.25, 0.2757], ["O", "8d", 0.0389, 0.5859, 0.7584], ["O", "8d", 0.2096, 0.6169, 0.2431]], "relaxed_in": "r²SCAN", "starting_structure": "a guess, made by putting other elements into another crystal's structure, and relaxing or resizing it with learned potentials"}, "values": {"mean_charges_e": {"Mg": 1.76, "Nb": 2.85, "B": 2.42, "O": -1.47}, "charges_of_unlike_sites_e": {"O1": -1.48, "O2": -1.61, "O3": -1.28, "O4": -1.57}, "mean_basin_volumes_Å3": {"Mg": 4.6, "Nb": 9.3, "B": 1.2, "O": 13.2}}, "ground_state": {"method": "r²SCAN", "program": "our DFT code", "energy_above_hull_meV_per_atom": 1, "magnetic_order": "none"}, "run_times": {"this_property": ["Our DFT code, r²SCAN single point with Bader charges (40 atoms, 108 k-points): 21 s on 16 vCPUs (AMD EPYC)."]}}